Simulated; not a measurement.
{"series": "Paramagnetic Sn on a cation's site, where that cation's formal charge and the defect's charge add to +3, with S = 1/2", "what_changes": "the host or the site, and with them perhaps the atom that holds the spin", "about": "These values are gathered from the members' own records, and the series may have further members that aren't given here. A pair of members is compared in the methods that have both. The methods disagree on it if two put it in opposite orders, each by more than any stated margin, and it's otherwise too close to tell if one is within that margin. Signs are counted likewise. A percentage is null where the mean size is within the margin. Agreement between methods doesn't show that they're right.", "quantities": [{"quantity": "the isotropic hyperfine coupling of ¹¹⁹Sn, in MHz", "methods_and_checks": ["These are calculated by DFT in VASP, in HSE06, a dielectric-dependent PBE0, r²SCAN and PBEsol, all at HSE06's static structure, with no spin–orbit coupling. Even in the hybrids, a small isotropic part can be off by tens of per cent or more for that reason, as each record's tests on radicals show. Each cell has one k-point. For the same spin density a coupling goes as 1/S. Against measured couplings, HSE06's median error in size was 7% for nuclei other than transition-metal guests' own, which passed our check, and 39% for those, which missed it: d³ and d⁵ ions were too small, and the d⁷ and d⁸ ions of Co, Ni and Cu too large."], "members": [{"member": "Sn_Al(0) in wurtzite AlN", "note": "never the lowest charge", "HSE06": -10741.0, "DD-PBE0": -10711.0, "r²SCAN": -11366.0, "PBEsol": -9980.0}, {"member": "Sn_Al(0) in α-Al₂O₃", "note": "never the lowest charge", "HSE06": -24621.0, "DD-PBE0": -24908.0, "r²SCAN": -26187.0, "PBEsol": -22972.0}, {"member": "Sn_Hf(-1) in hafnon, HfSiO₄", "note": "never the lowest charge", "HSE06": -32791.0, "DD-PBE0": -33046.0, "r²SCAN": -34763.0, "PBEsol": -29963.0}, {"member": "Sn_Hf(-1) in monoclinic HfO₂", "note": "never the lowest charge", "HSE06": -25721.0, "DD-PBE0": -25504.0, "r²SCAN": -26738.0, "PBEsol": -22808.0}, {"member": "Sn_La(0) in hexagonal La₂O₃", "note": "never the lowest charge", "HSE06": -13449.0, "DD-PBE0": -13402.0, "r²SCAN": -14081.0, "PBEsol": -12709.0}, {"member": "Sn_Mg(+1) in rock-salt MgO", "note": "never the lowest charge", "HSE06": -24734.0, "DD-PBE0": -25553.0, "r²SCAN": -26083.0, "PBEsol": -21437.0}, {"member": "Sn_Si(-1) in orthorhombic Si₂N₂O", "note": "never the lowest charge", "HSE06": -13049.0, "DD-PBE0": -13057.0, "r²SCAN": -13761.0, "PBEsol": -12707.0}, {"member": "Sn_Si(-1) in α-quartz SiO₂", "note": "perhaps not the lowest state", "HSE06": -14667.0, "DD-PBE0": -14802.0, "r²SCAN": -15487.0, "PBEsol": -14064.0}, {"member": "Sn_Si(-1) in β-Si₃N₄", "note": "never the lowest charge", "HSE06": -11450.0, "DD-PBE0": -11395.0, "r²SCAN": -12130.0, "PBEsol": -11473.0}, {"member": "Sn_Y(0) in bixbyite Y₂O₃", "note": "on site 1 of Y's 2 kinds (6 O at a mean 2.28 Å in the crystal); never the lowest charge", "HSE06": -23366.0, "DD-PBE0": -23651.0, "r²SCAN": -23794.0, "PBEsol": -19996.0}, {"member": "Sn_Zn(+1) in wurtzite ZnO", "note": "its spin is spread widely", "HSE06": -8638.0, "DD-PBE0": -8421.0, "r²SCAN": -6979.0, "PBEsol": -5030.0}, {"member": "Sn_Zr(-1) in monoclinic ZrO₂", "note": "a small coupling of Zr is rough; never the lowest charge", "HSE06": -24900.0, "DD-PBE0": -24499.0, "r²SCAN": -25424.0, "PBEsol": -21472.0}], "agreement": {"margin": 1.0, "all methods": {"on_each_member's_sign": {"agree": 12, "disagree": 0}, "on_each_pair's_order": {"agree": 61, "disagree": 5}}, "DD-PBE0 against HSE06": {"on_each_member's_sign": {"agree": 12, "disagree": 0}, "on_each_pair's_order": {"agree": 63, "disagree": 3}, "mean_difference": -68.5, "mean_absolute_difference_as_percent_of_the_mean_size": 1.2, "mean_absolute_difference_in_changes_between_members_as_percent_of_their_mean_size": 4.0}, "r²SCAN against HSE06": {"on_each_member's_sign": {"agree": 12, "disagree": 0}, "on_each_pair's_order": {"agree": 63, "disagree": 3}, "mean_difference": -722.0, "mean_absolute_difference_as_percent_of_the_mean_size": 5.3, "mean_absolute_difference_in_changes_between_members_as_percent_of_their_mean_size": 9.8}, "PBEsol against HSE06": {"on_each_member's_sign": {"agree": 12, "disagree": 0}, "on_each_pair's_order": {"agree": 63, "disagree": 3}, "mean_difference": 1960.0, "mean_absolute_difference_as_percent_of_the_mean_size": 10.3, "mean_absolute_difference_in_changes_between_members_as_percent_of_their_mean_size": 18.1}}}, {"quantity": "the net spin in the space that is nearer to the guest than to any other atom, in electrons", "methods_and_checks": ["These are calculated by DFT in VASP, in HSE06, a dielectric-dependent PBE0, r²SCAN and PBEsol, all at HSE06's static structure, with no spin–orbit coupling. Even in the hybrids, a small isotropic part can be off by tens of per cent or more for that reason, as each record's tests on radicals show. Each cell has one k-point. For the same spin density a coupling goes as 1/S. Against measured couplings, HSE06's median error in size was 7% for nuclei other than transition-metal guests' own, which passed our check, and 39% for those, which missed it: d³ and d⁵ ions were too small, and the d⁷ and d⁸ ions of Co, Ni and Cu too large."], "members": [{"member": "Sn_Al(0) in wurtzite AlN", "note": "never the lowest charge", "HSE06": 0.263, "DD-PBE0": 0.261, "r²SCAN": 0.261, "PBEsol": 0.231}, {"member": "Sn_Al(0) in α-Al₂O₃", "note": "never the lowest charge", "HSE06": 0.403, "DD-PBE0": 0.408, "r²SCAN": 0.399, "PBEsol": 0.365}, {"member": "Sn_Hf(-1) in hafnon, HfSiO₄", "note": "never the lowest charge", "HSE06": 0.451, "DD-PBE0": 0.453, "r²SCAN": 0.441, "PBEsol": 0.404}, {"member": "Sn_Hf(-1) in monoclinic HfO₂", "note": "never the lowest charge", "HSE06": 0.413, "DD-PBE0": 0.407, "r²SCAN": 0.396, "PBEsol": 0.356}, {"member": "Sn_La(0) in hexagonal La₂O₃", "note": "never the lowest charge", "HSE06": 0.442, "DD-PBE0": 0.436, "r²SCAN": 0.432, "PBEsol": 0.39}, {"member": "Sn_Mg(+1) in rock-salt MgO", "note": "never the lowest charge", "HSE06": 0.332, "DD-PBE0": 0.34, "r²SCAN": 0.326, "PBEsol": 0.288}, {"member": "Sn_Si(-1) in orthorhombic Si₂N₂O", "note": "never the lowest charge", "HSE06": 0.441, "DD-PBE0": 0.445, "r²SCAN": 0.434, "PBEsol": 0.404}, {"member": "Sn_Si(-1) in α-quartz SiO₂", "note": "perhaps not the lowest state", "HSE06": 0.444, "DD-PBE0": 0.461, "r²SCAN": 0.437, "PBEsol": 0.404}, {"member": "Sn_Si(-1) in β-Si₃N₄", "note": "never the lowest charge", "HSE06": 0.407, "DD-PBE0": 0.406, "r²SCAN": 0.401, "PBEsol": 0.368}, {"member": "Sn_Y(0) in bixbyite Y₂O₃", "note": "on site 1 of Y's 2 kinds (6 O at a mean 2.28 Å in the crystal); never the lowest charge", "HSE06": 0.347, "DD-PBE0": 0.348, "r²SCAN": 0.331, "PBEsol": 0.296}, {"member": "Sn_Zn(+1) in wurtzite ZnO", "note": "its spin is spread widely", "HSE06": 0.174, "DD-PBE0": 0.169, "r²SCAN": 0.131, "PBEsol": 0.103}, {"member": "Sn_Zr(-1) in monoclinic ZrO₂", "note": "a small coupling of Zr is rough; never the lowest charge", "HSE06": 0.399, "DD-PBE0": 0.39, "r²SCAN": 0.376, "PBEsol": 0.335}], "agreement": {"margin": 0.02, "all methods": {"on_each_member's_sign": {"agree": 12, "disagree": 0}, "on_each_pair's_order": {"agree": 53, "disagree": 0, "too_close_to_tell": 13}}, "DD-PBE0 against HSE06": {"on_each_member's_sign": {"agree": 12, "disagree": 0}, "on_each_pair's_order": {"agree": 53, "disagree": 0, "too_close_to_tell": 13}, "mean_difference": 0.000667, "mean_absolute_difference_as_percent_of_the_mean_size": 1.5, "mean_absolute_difference_in_changes_between_members_as_percent_of_their_mean_size": 9.2}, "r²SCAN against HSE06": {"on_each_member's_sign": {"agree": 12, "disagree": 0}, "on_each_pair's_order": {"agree": 53, "disagree": 0, "too_close_to_tell": 13}, "mean_difference": -0.0126, "mean_absolute_difference_as_percent_of_the_mean_size": 3.3, "mean_absolute_difference_in_changes_between_members_as_percent_of_their_mean_size": 12.8}, "PBEsol against HSE06": {"on_each_member's_sign": {"agree": 12, "disagree": 0}, "on_each_pair's_order": {"agree": 53, "disagree": 0, "too_close_to_tell": 13}, "mean_difference": -0.0477, "mean_absolute_difference_as_percent_of_the_mean_size": 12.7, "mean_absolute_difference_in_changes_between_members_as_percent_of_their_mean_size": 15.2}}}]}